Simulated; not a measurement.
{"formula": "PtTi3Se6", "space_group": "R-3", "property": "orbital make-up of the electronic states", "method": {"name": "r²SCAN, with Löwdin's projections of the states", "program": "our DFT code", "known_error": "In our tests on 61 crystals, our DFT code and VASP agreed within 0.05 eV on a centre and 1 point on a share nine times in ten, but another choice of orbitals often changes a share by 10 to 60% of itself, and typically moves a centre by 0.1 eV, or by 0.3 for an early metal's d and 0.7 for a metal's p."}, "notes": ["Our DFT code projects the states on free atoms' orbitals, made orthogonal by Löwdin's method, and our own script averages over energy, so counts and shares are approximate.", "A shell's centre is the mean energy of the middle 80% of its filled states, over all its element's atoms, and its marks are the means around their 10% and 90% points. Its count includes its share of the bonds, so a formally empty shell has one too.", "Energies are from the Fermi level, and states are counted down to −12 eV, or −17 for Ti 3d and Se 4p. A shell may have gaps between its marks, so its centre is a mean and needn't be a level. Weight in a distant band can pull a mark far out, and the centre too.", "Densities of states are of both spins, and are converged to about 5%, except beside narrow peaks and in dips. Those at the Fermi level are averaged over about 0.1 eV, so beside a steep edge they take in its tail.", "The rest of the states lies in shells that aren't named, such as most elements' outer s, or in no orbital, as between the atoms. Most metals' empty p shells aren't projected on, so their neighbours' counts and shares take in part of that weight.", "These states are calculated without spin–orbit coupling, which would split Pt 5d and Se 4p."], "structure": {"cell": {"a": 6.205, "c": 18.334}, "sites": [["Pt", "3a", 0, 0, 0], ["Ti", "3b", 0, 0, 0.5], ["Ti", "6c", 0, 0, 0.1659], ["Se", "18f", 0, 0.3397, 0.9167]], "relaxed_in": "r²SCAN", "starting_structure": "a guess, made by putting other elements into a known structure and scaling its cell"}, "values": {"filled_shells": {"Pt 5d": {"electrons_per_atom": 8.8, "centre_eV": -3.62, "lower_mark_eV": -5.7, "upper_mark_eV": -1.1}, "Ti 3d": {"electrons_per_atom": 2.8, "centre_eV": -2.88, "lower_mark_eV": -7.3, "upper_mark_eV": -0.4}, "Se 4p": {"electrons_per_atom": 4.5, "centre_eV": -3.85, "lower_mark_eV": -6.0, "upper_mark_eV": -1.7}}, "states_at_the_fermi_level_per_eV_per_atom": 0.34, "mean_states_per_eV_per_atom_in_ranges_from_the_fermi_level": {"−1.5 to 0 eV": 0.37, "−0.3 to 0 eV": 0.37, "0 to 0.3 eV": 0.48, "0 to 1.5 eV": 1.06}, "shares_at_the_fermi_level_percent": {"Ti 3d": 57, "Se 4p": 25, "Pt 5d": 12, "the rest": 6}, "states_at_the_fermi_level_per_eV_per_atom_of_its_element": {"Pt 5d": 0.41, "Ti 3d": 0.65, "Se 4p": 0.14}}, "ground_state": {"method": "r²SCAN", "program": "our DFT code", "energy_above_hull_meV_per_atom": 94, "magnetic_order": "none"}, "notes_on_the_results": {"notes": ["Within 1.5 eV of the Fermi level the density of states, per eV and atom and averaged over about 0.1 eV, is highest (2.01) at +1.20 eV. Within 1.5 eV of the Fermi level it is lowest (0.092) at −1.05 eV."]}, "run_times": {"this_property": ["Our DFT code, r²SCAN single point with density of states (10 atoms, 7×7×7 k-mesh, 13×13×13 k-mesh for the density of states): 36 s on 16 vCPUs (AMD EPYC)."]}}